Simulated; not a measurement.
{"formula": "K2NaLuP2", "space_group": "Ibam", "property": "band gap", "method": {"name": "HSE06, without phonons or spin–orbit coupling, but for the values that name the coupling", "program": "dft", "known_error": "In our tests on 150 semiconductors to which it gave 1 to 4 eV, HSE06 missed the measured gap by 0.3 eV on average, and was up to about 1 eV too narrow in ionic ones."}, "notes": ["HSE06's band edges were sought on its k-mesh, at points where the ground state's bands lie at or near their edges, and where its own levels pointed to a narrower gap. So a place that symmetry doesn't fix is usually taken from those bands, and is only rough.", "Coordinates of k are in the reciprocal axes of the conventional cell."], "values": {"band_gap_eV": 2.2, "gap_type": "indirect", "valence_top_at": "near k = (0.5, 0, 0)", "conduction_bottom_at": "Γ", "least_direct_gap_eV": 2.42, "least_direct_gap_at": "near k = (0.54, 0, 0)", "band_gap_with_spin_orbit_eV": 2.2}, "structure": {"cell": {"a": 6.813, "b": 14.737, "c": 6.783}, "sites": [["K", "8j", 0.2081, 0.1827, 0], ["Na", "4a", 0, 0, 0.25], ["Lu", "4b", 0.5, 0, 0.25], ["P", "8j", 0.22, 0.4032, 0]], "relaxed_in": "r²SCAN+rVV10", "starting_structure": "a guess, made by putting other elements into another crystal's structure, and relaxing or resizing it with learned potentials"}, "ground_state": {"method": "r²SCAN+rVV10", "program": "dft", "energy_above_hull_meV_per_atom": 1, "band_gap_eV": 1.9, "magnetic_order": "none"}, "notes_on_the_results": {"notes": ["Spin–orbit coupling doesn't change the gap in r²SCAN on this structure, and so is taken not to change HSE06's."]}, "run_times": {"this_property": ["HSE06 single point with band energies (12 atoms, 32 k-points, bands at 2 k-points): 20 s on 16 vCPUs (Intel Xeon).", "r²SCAN single point, 2 runs (12 atoms): 9 s (32 k-points) and 31 s (128 k-points) on 4 vCPUs (Intel Xeon).", "r²SCAN single point with band energies (12 atoms, 32 k-points, bands at 61 k-points): 22 s on 16 vCPUs (Intel Xeon).", "r²SCAN single point with band energies (12 atoms, 32 k-points, bands at 34 k-points): 19 s on 4 vCPUs (Intel Xeon).", "r²SCAN+SOC single point with band energies (12 atoms, 32 k-points, with a search for the band edges over many further k-points): 25 s on 16 vCPUs (Intel Xeon).", "Together these used 22 vCPU-minutes.", "Of these, the runs added for a study of the band edges with spin–orbit coupling (methods run: r²SCAN, r²SCAN+SOC) used 16 vCPU-minutes.", "A calculation may also rest on runs that weren't added for it."]}}